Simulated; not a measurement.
{"material": "P6₃/mmc C(0001) on Fm-3m ZrO₂(111)", "family": "metals on semiconductors and insulators", "design": {"substrate": "ZrO2 Fm-3m", "film": "C P6_3/mmc", "fit": 1}, "method": "One abrupt interface between two stoichiometric slabs in vacuum, at 0 K, with the film strained to the substrate. Indices are on the axes of each space group's standard setting. Each crystal was relaxed beforehand in r²SCAN+rVV10 in VASP. The learned potential PET-MAD ranked its faces and endings, and with D3 chose the arrangement, and but for magnetic metals and some other magnets set the film's thinning and inner displacements and each slab's far face, which DFT holds as they are. r²SCAN+rVV10 in our DFT code (PAW, 480 eV, dipole correction) relaxed up to 6 Å on each side of the interface, and the same atoms of each slab alone, for up to three pairs of endings. The values are those of the pair with the highest work of separation less the cost of its two cuts, which is the potential's less what the bare slabs gain in DFT. Band edges are those of the unstrained bulk crystals in HSE06, plus any spin–orbit shift from r²SCAN in VASP, lined up by the atoms' potentials in each slab's middle, and followed to the interface along any field there.", "check_against_measurements": {"summary": "The barriers were compared with published measurements on 249 pairs, whatever face was measured and with a pair's two barriers related by its measured gap, and were 0.45 eV off for electrons and 0.53 for holes (root mean square), with the largest misses on wide gaps. Their differences between two substrates under one metal beat predicting none, though for electrons only narrowly without the gaps of over 5 eV, but those between two metals on one substrate didn't: they were 0.44 eV off against 0.38, though 70% of those measured at 0.2 eV or more had the right sign. The works were compared with those of 62 pairs, mostly from liquid drops on ceramics or glass and then raised by 28% (the median by which the solid metals' calculated surface energies exceed their liquids' measured surface tensions), and were 0.76 J/m² too high on average, most of all on nitrides, SiC and diamond, and their differences were worse than predicting none (1.04 against 0.54 J/m²). The dipole is unchecked. Where two metals' barriers were calculated to differ by 0.65 eV or more, the measured difference was typically a third of that, so a ranking of metals is the calculation's, and may not hold in real contacts. The 25 electron barriers that were calculated at 0.6 eV or less, with 1.5 eV or more for holes, were 0.5 eV too low on average. About a fifth of the library was added after this comparison: most of its magnets, ordered alloys and semimetals, every crystal of over 24 atoms, and those with Pr, Nd or a noble gas. Eleven electron barriers with those metals, seven of them Cr's, were then 0.77 eV off, or 0.43 without Cr on BN, which was 2.2 eV too low. Three more were stopped unfinished.", "properties": {"electron barrier": {"bar": "missed, with an error in a change of substrate of 0.63 eV, against a bar of 0.40 and 1.31 for predicting no change", "least_change_taken_as_resolved": "0.65 eV"}, "hole barrier": {"bar": "missed, with an error in a change of substrate of 0.80 eV, against a bar of 0.40 and 1.71 for predicting no change", "least_change_taken_as_resolved": "0.8 eV"}}, "failed": {"a barrier's change between two metals on one substrate": "an error of 0.44 eV, against a bar of 0.40 and 0.38 for predicting no change", "work of separation": "an error in a change of 1.04 J/m², against a bar of 0.45 and 0.54 for predicting no change"}}, "known_limit": "Against measurements of liquid metals on crystals with a gap, this method's works of separation did worse than predicting no change. They are those of ideal, clean faces, and can be many times the measured ones, above all on diamond, SiC and nitrides. Our DFT code often warns that a k-mesh, which is shifted off Γ, lacks the crystal's symmetry. For 107 bulk crystals with that warning, the HSE06 gaps were within 0.1 eV of VASP's. Its effect on the slabs is untested.", "warnings": ["Nothing tests how far the two crystals would react in time, or whether this interface could be grown. Other faces, endings or oxygen contents can give very different values."], "caution": "Some of these results are doubtful; see the notes after them.", "substrate": {"formula": "ZrO2", "space_group": "Fm-3m", "lattice_lengths_A": [5.081, 5.081, 5.081], "face": "(111)", "cells_in_the_ending": 1, "outer_planes_before_relaxing": "O, Zr at 0.7 Å, O at 1.5 Å, O at 2.9 Å", "on_the_relaxed_bare_face": "each element's outermost atom lies at a depth of 0.0 Å for O and 0.8 Å for Zr", "hse06_gap_eV": 5.0, "r2scan_rvv10_gap_without_spin_orbit_coupling_eV": 3.89, "spin_orbit_coupling_included": true, "bare_ionisation_energy_eV": 7.88, "bare_electron_affinity_eV": 2.89}, "film": {"formula": "C", "space_group": "P6_3/mmc", "lattice_lengths_A": [2.456, 2.456, 6.64], "face": "(0001)", "cells_in_the_ending": 1, "outer_planes_before_relaxing": "C₂, C₂ at 3.3 Å", "note": "The lattice lengths are the unstrained crystal's, and the bare levels the strained film's.", "bare_work_function_eV": 4.06}, "fit": "9 cells of C(0001) on 4 of ZrO₂(111), with [2-1-10] along [10-1], in 44.7 Å² and 156 atoms; the film is strained by −2.5% and −2.5% in the plane and −0.2% along its normal", "values": {"electron_barrier_eV": 1.42, "hole_barrier_eV": 3.57, "work_of_separation_J_per_m2": 0.39, "shortest_distance_across_A": 3.07, "interface_dipole_eV": -0.25}, "standard_errors": {"electron_barrier_eV": 0.15, "hole_barrier_eV": 0.15, "interface_dipole_eV": 0.15}, "definitions": {"electron_barrier_eV": "The substrate's conduction edge less the Fermi level.", "hole_barrier_eV": "The Fermi level less the substrate's valence edge.", "work_of_separation_J_per_m2": "The energy to part the interface into two relaxed slabs, with the film still strained.", "shortest_distance_across_A": "The shortest distance between an atom of the substrate and one of the film.", "interface_dipole_eV": "How far joining raises the film's levels against the substrate's, from where a common vacuum level puts them.", "standard_errors": "Rough allowances for tied endings, a field in a slab, charge in r²SCAN's bands or a semimetal's gap on the k-mesh. They aren't statistical, and leave out the method's own error."}, "search": ["the learned potential PET-MAD, with D3's dispersion, relaxed 32 placings, and has a work of separation of 0.38 J/m² for this one", "ZrO₂ ends, before relaxing and in one cell of its face, in O, Zr at 0.7 Å, O at 1.5 Å, O at 2.9 Å", "C ends, before relaxing and in one cell of its face, in C₂, C₂ at 3.3 Å"], "other_endings": [], "bonding": "shortest distance across 3.07 Å (C–O, the film's atom first); contacts within 1.17 times their covalent radii and 0.7 Å of both atoms' shortest: none", "structure": {"cell_A": [[7.185, 0.0, 0.0], [-3.593, 6.223, 0.0], [0.0, 0.0, 46.08]], "symbols": "O Zr O O Zr O O Zr O O Zr O O Zr O O Zr O O Zr O O Zr O O Zr O O Zr O O Zr O O Zr O O Zr O O Zr O O Zr O O Zr O O Zr O O Zr O O Zr O O Zr O O Zr O O Zr O O Zr O O Zr O O Zr O O Zr O O Zr O O Zr O C C C C C C C C C C C C C C C C C C C C C C C C C C C C C C C C C C C C C C C C C C C C C C C C C C C C C C C C C C C C C C C C C C C C C C C C", "substrate_atoms": 84, "positions_from_the_learned_potential_A": [[0.0, 2.07, 6.68], [3.59, 6.21, 7.47], [1.8, 1.04, 8.21], [3.59, 6.22, 9.62], [1.79, 1.03, 10.37], [0.0, 2.07, 11.1], [1.8, 1.04, 12.57], [0.0, 2.07, 13.3], [-0.0, 0.0, 14.03], [0.0, 2.07, 15.5], [-0.0, 0.0, 16.23], [1.8, 1.04, 16.97], [-0.0, 0.0, 18.43], [1.8, 1.04, 19.17], [0.0, 2.07, 19.9], [1.78, 1.04, 21.37], [0.0, 2.07, 22.09], [-3.57, 6.22, 22.87], [-0.03, 2.1, 24.24], [7.17, 0.01, 24.99], [1.77, 1.05, 25.78], [-1.79, 5.19, 6.68], [5.39, 3.1, 7.47], [0.0, 4.15, 8.21], [5.39, 3.11, 9.62], [-0.0, 4.15, 10.37], [-1.8, 5.18, 11.1], [-0.0, 4.15, 12.57], [-1.8, 5.19, 13.3], [5.39, 3.11, 14.03], [-1.8, 5.19, 15.5], [-1.8, 3.11, 16.23], [-0.0, 4.15, 16.97], [-1.8, 3.11, 18.43], [-0.0, 4.15, 19.17], [-1.8, 5.19, 19.9], [0.01, 4.15, 21.39], [-1.8, 5.19, 22.09], [5.37, 3.12, 22.83], [-1.77, 5.17, 24.27], [-1.79, 3.11, 24.96], [0.03, 4.14, 25.82], [3.6, 2.07, 6.68], [-0.0, 6.21, 7.47], [5.39, 1.04, 8.21], [0.0, 6.22, 9.62], [5.38, 1.03, 10.37], [3.59, 2.07, 11.1], [5.39, 1.04, 12.57], [3.59, 2.07, 13.3], [3.59, 0.0, 14.03], [3.59, 2.07, 15.5], [3.59, 0.0, 16.23], [5.39, 1.04, 16.97], [3.59, 0.0, 18.43], [5.39, 1.04, 19.17], [3.59, 2.07, 19.9], [5.4, 1.03, 21.39], [3.59, 2.08, 22.09], [3.57, 0.02, 22.83], [3.62, 2.07, 24.28], [3.6, 0.0, 24.97], [5.42, 1.02, 25.81], [1.8, 5.19, 6.68], [1.79, 3.1, 7.47], [3.59, 4.15, 8.21], [1.8, 3.11, 9.62], [3.59, 4.15, 10.37], [1.8, 5.18, 11.1], [3.59, 4.15, 12.57], [1.8, 5.19, 13.3], [1.8, 3.11, 14.03], [1.8, 5.19, 15.5], [1.8, 3.11, 16.23], [3.59, 4.15, 16.97], [1.8, 3.11, 18.43], [3.59, 4.15, 19.17], [1.8, 5.19, 19.9], [3.58, 4.16, 21.37], [1.8, 5.18, 22.08], [1.82, 3.1, 22.86], [1.77, 5.2, 24.24], [1.78, 3.12, 24.99], [3.57, 4.17, 25.78], [4.24, 0.35, 39.4], [1.84, 5.88, 39.4], [4.25, 0.36, 35.87], [0.66, 5.2, 35.87], [4.22, 0.37, 32.41], [1.83, 5.9, 32.41], [4.18, 0.36, 28.99], [0.59, 5.2, 28.99], [6.63, 0.35, 39.4], [-2.95, 5.88, 39.4], [6.65, 0.36, 35.87], [3.05, 5.2, 35.87], [6.62, 0.37, 32.41], [-2.96, 5.9, 32.41], [6.58, 0.36, 28.99], [2.99, 5.2, 28.99], [1.84, 0.35, 39.4], [-0.55, 5.88, 39.4], [1.86, 0.36, 35.87], [-1.74, 5.2, 35.87], [1.83, 0.37, 32.41], [-0.57, 5.9, 32.41], [1.79, 0.36, 28.99], [-1.8, 5.2, 28.99], [1.84, 4.5, 39.4], [3.04, 3.81, 39.4], [1.86, 4.51, 35.87], [1.86, 3.13, 35.87], [1.83, 4.52, 32.41], [3.02, 3.82, 32.41], [1.79, 4.51, 28.98], [1.79, 3.12, 28.97], [4.24, 4.5, 39.4], [-1.75, 3.81, 39.4], [4.25, 4.51, 35.87], [4.25, 3.13, 35.87], [4.22, 4.52, 32.41], [-1.77, 3.83, 32.41], [4.18, 4.51, 28.99], [4.18, 3.12, 28.99], [-0.55, 4.5, 39.4], [0.64, 3.81, 39.4], [-0.54, 4.51, 35.87], [-0.54, 3.13, 35.87], [-0.57, 4.52, 32.41], [0.63, 3.82, 32.41], [-0.61, 4.51, 28.99], [-0.61, 3.12, 28.99], [3.04, 2.43, 39.4], [4.24, 1.74, 39.4], [3.05, 2.43, 35.87], [3.05, 1.05, 35.87], [3.02, 2.44, 32.41], [4.22, 1.75, 32.41], [2.99, 2.43, 28.98], [2.99, 1.05, 28.99], [5.43, 2.43, 39.4], [-0.55, 1.74, 39.4], [5.45, 2.43, 35.87], [5.45, 1.05, 35.87], [5.42, 2.44, 32.41], [-0.57, 1.75, 32.41], [5.38, 2.43, 28.99], [5.38, 1.05, 29.0], [0.64, 2.43, 39.4], [1.84, 1.74, 39.4], [0.66, 2.43, 35.87], [0.66, 1.05, 35.87], [0.63, 2.44, 32.41], [1.82, 1.75, 32.41], [0.59, 2.43, 28.98], [0.59, 1.05, 28.99]], "relaxed_positions_A": [[0.0, 2.07, 6.68], [3.59, 6.21, 7.47], [1.8, 1.04, 8.21], [3.59, 6.22, 9.62], [1.79, 1.03, 10.37], [0.0, 2.07, 11.1], [1.8, 1.04, 12.57], [0.0, 2.07, 13.3], [0.0, 0.0, 14.03], [0.0, 2.07, 15.5], [0.0, 0.0, 16.23], [1.8, 1.04, 16.97], [0.0, 0.0, 18.43], [1.8, 1.04, 19.17], [0.0, 2.07, 19.9], [1.77, 1.05, 21.36], [0.01, 2.07, 22.11], [-3.55, 6.21, 22.89], [-0.05, 2.11, 24.24], [7.17, 0.01, 25.03], [1.76, 1.06, 25.75], [-1.79, 5.19, 6.68], [5.39, 3.1, 7.47], [0.0, 4.15, 8.21], [5.39, 3.11, 9.62], [-0.0, 4.15, 10.37], [-1.8, 5.18, 11.1], [0.0, 4.15, 12.57], [-1.8, 5.19, 13.3], [5.39, 3.11, 14.03], [-1.8, 5.19, 15.5], [-1.8, 3.11, 16.23], [0.0, 4.15, 16.97], [-1.8, 3.11, 18.43], [0.0, 4.15, 19.17], [-1.8, 5.19, 19.9], [0.03, 4.14, 21.4], [-1.8, 5.19, 22.12], [5.35, 3.13, 22.81], [-1.74, 5.14, 24.3], [-1.78, 3.1, 24.97], [0.06, 4.13, 25.82], [3.6, 2.07, 6.68], [-0.0, 6.21, 7.47], [5.39, 1.04, 8.21], [0.0, 6.22, 9.62], [5.38, 1.03, 10.37], [3.59, 2.07, 11.1], [5.39, 1.04, 12.57], [3.59, 2.07, 13.3], [3.59, 0.0, 14.03], [3.59, 2.07, 15.5], [3.59, 0.0, 16.23], [5.39, 1.04, 16.97], [3.59, 0.0, 18.43], [5.39, 1.04, 19.17], [3.59, 2.07, 19.9], [5.41, 1.02, 21.4], [3.59, 2.08, 22.12], [3.55, 0.03, 22.83], [3.66, 2.05, 24.3], [3.61, -0.01, 24.98], [5.44, 0.99, 25.82], [1.8, 5.19, 6.68], [1.79, 3.1, 7.47], [3.59, 4.15, 8.21], [1.8, 3.11, 9.62], [3.59, 4.15, 10.37], [1.8, 5.18, 11.1], [3.59, 4.15, 12.57], [1.8, 5.19, 13.3], [1.8, 3.11, 14.03], [1.8, 5.19, 15.5], [1.8, 3.11, 16.23], [3.59, 4.15, 16.97], [1.8, 3.11, 18.43], [3.59, 4.15, 19.17], [1.8, 5.19, 19.9], [3.57, 4.16, 21.36], [1.81, 5.18, 22.1], [1.83, 3.08, 22.89], [1.75, 5.21, 24.22], [1.78, 3.12, 25.04], [3.54, 4.18, 25.76], [4.18, 0.38, 39.09], [1.78, 5.91, 39.09], [4.19, 0.38, 35.56], [0.6, 5.22, 35.56], [4.23, 0.36, 32.23], [1.84, 5.89, 32.23], [4.18, 0.38, 28.89], [0.59, 5.22, 28.88], [6.57, 0.38, 39.09], [-3.01, 5.91, 39.09], [6.59, 0.38, 35.56], [3.0, 5.22, 35.56], [6.63, 0.36, 32.23], [-2.95, 5.89, 32.23], [6.57, 0.38, 28.89], [2.98, 5.22, 28.88], [1.78, 0.38, 39.09], [-0.61, 5.91, 39.09], [1.8, 0.38, 35.56], [-1.79, 5.22, 35.56], [1.84, 0.36, 32.23], [-0.56, 5.89, 32.23], [1.78, 0.38, 28.89], [-1.81, 5.22, 28.9], [1.78, 4.53, 39.09], [2.98, 3.84, 39.09], [1.8, 4.53, 35.56], [1.8, 3.15, 35.56], [1.84, 4.51, 32.23], [3.03, 3.82, 32.23], [1.78, 4.53, 28.86], [1.78, 3.14, 28.85], [4.18, 4.53, 39.09], [-1.81, 3.84, 39.09], [4.19, 4.53, 35.56], [4.19, 3.15, 35.56], [4.23, 4.51, 32.23], [-1.76, 3.82, 32.23], [4.18, 4.53, 28.89], [4.18, 3.14, 28.88], [-0.61, 4.53, 39.09], [0.58, 3.84, 39.09], [-0.6, 4.53, 35.56], [-0.6, 3.15, 35.56], [-0.56, 4.51, 32.23], [0.64, 3.82, 32.23], [-0.61, 4.53, 28.89], [-0.61, 3.14, 28.88], [2.98, 2.45, 39.09], [4.18, 1.76, 39.09], [3.0, 2.46, 35.56], [3.0, 1.08, 35.56], [3.03, 2.44, 32.23], [4.23, 1.75, 32.23], [2.98, 2.45, 28.86], [2.98, 1.07, 28.88], [5.37, 2.45, 39.09], [-0.61, 1.76, 39.09], [5.39, 2.46, 35.56], [5.39, 1.08, 35.56], [5.43, 2.44, 32.23], [-0.56, 1.75, 32.23], [5.38, 2.45, 28.89], [5.38, 1.07, 28.9], [0.58, 2.45, 39.09], [1.78, 1.76, 39.09], [0.6, 2.46, 35.56], [0.6, 1.08, 35.56], [0.64, 2.44, 32.23], [1.84, 1.75, 32.23], [0.58, 2.45, 28.86], [0.59, 1.07, 28.88]], "largest_force_eV_per_A": 0.065}, "notes_on_the_results": {"warnings": ["C has few states at its Fermi level, which its faces, strain or doping can therefore move, and it's calculated without spin–orbit coupling. On this k-mesh its slab shows a gap of 0.30 eV, within which that level is unsure, and the standard errors allow half of it."]}, "run_times": ["structure search with the learned potential PET-MAD and D3 (156 atoms): 771 s on 16 vCPUs (AMD EPYC).", "r²SCAN+rVV10 potentials and edges of a bulk crystal in our DFT code (3 atoms): 3 s on 16 vCPUs (AMD EPYC).", "HSE06 band edges of a bulk crystal in our DFT code (3 atoms): 7 s on 16 vCPUs (Intel Xeon).", "r²SCAN+rVV10 relaxation of a slab in our DFT code, 3 runs (72 to 156 atoms): 90 to 1,026 s each on 16 vCPUs (AMD EPYC).", "r²SCAN+rVV10 single point of a slab in our DFT code, 2 runs (84 to 156 atoms): 124 to 474 s each on 60 vCPUs (AMD EPYC).", "r²SCAN+rVV10 single point of a slab in our DFT code (72 atoms): 108 s on 16 vCPUs (AMD EPYC)."]}